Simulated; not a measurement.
{"series": "Paramagnetic S on a site of O, at the charge +3, with S = 1/2", "what_changes": "the host or the site, and with them perhaps the atom that holds the spin", "about": "These values are gathered from the members' own records, and the series may have further members that aren't given here. A pair of members is compared in the methods that have both. The methods disagree on it if two put it in opposite orders, each by more than any stated margin, and it's otherwise too close to tell if one is within that margin. Signs are counted likewise. A percentage is null where the mean size is within the margin. Agreement between methods doesn't show that they're right.", "quantities": [{"quantity": "the isotropic hyperfine coupling of ³³S, in MHz", "methods_and_checks": ["These are calculated by DFT in VASP, in HSE06, a dielectric-dependent PBE0, r²SCAN and PBEsol, all at HSE06's static structure, with no spin–orbit coupling. Even in the hybrids, a small isotropic part can be off by tens of per cent or more for that reason, as each record's tests on radicals show. Each cell has one k-point. For the same spin density a coupling goes as 1/S. Against measured couplings, HSE06's median error in size was 7% for nuclei other than transition-metal guests' own, which passed our check, and 39% for those, which missed it: d³ and d⁵ ions were too small, and the d⁷ and d⁸ ions of Co, Ni and Cu too large."], "members": [{"member": "S_O(+3) in Hf₀.₅Zr₀.₅O₂ in hafnia's polar orthorhombic form, with Hf and Zr in alternate (001) planes", "note": "on site 2 of O's 4 kinds (2 Hf and 1 Zr at a mean 2.11 Å in the crystal); a small coupling of Zr is rough; never the lowest charge", "HSE06": 115.0, "DD-PBE0": 111.0, "r²SCAN": 127.0, "PBEsol": 99.7}, {"member": "S_O(+3) in bixbyite In₂O₃", "note": "never the lowest charge", "HSE06": 23.5, "DD-PBE0": 21.4, "r²SCAN": 46.3}, {"member": "S_O(+3) in crystalline InGaZnO₄, with Ga and Zn ordered in rows", "note": "on site 4 of O's 4 kinds (3 In and 1 Zn at a mean 2.12 Å in the crystal); never the lowest charge", "HSE06": 77.4, "DD-PBE0": 76.1, "r²SCAN": 94.6, "PBEsol": 60.3}, {"member": "S_O(+3) in monoclinic HfO₂", "note": "on site 2 of O's 2 kinds (3 Hf at a mean 2.08 Å in the crystal); never the lowest charge", "HSE06": 225.0, "DD-PBE0": 221.0, "r²SCAN": 237.0, "PBEsol": 200.0}, {"member": "S_O(+3) in monoclinic ZrO₂", "note": "on site 2 of O's 2 kinds (3 Zr at a mean 2.09 Å in the crystal); a small coupling of Zr is rough; never the lowest charge", "HSE06": 97.2, "DD-PBE0": 92.9, "r²SCAN": 120.0, "PBEsol": 86.9}, {"member": "S_O(+3) in rock-salt MgO", "note": "never the lowest charge", "HSE06": 30.1, "DD-PBE0": 34.8, "r²SCAN": 41.7}, {"member": "S_O(+3) in β-Ga₂O₃", "note": "on site 1 of O's 3 kinds (3 Ga at a mean 1.91 Å in the crystal); never the lowest charge", "HSE06": 29.6, "DD-PBE0": 28.9, "r²SCAN": 60.1}]}, {"quantity": "the net spin in the space that is nearer to the guest than to any other atom, in electrons", "methods_and_checks": ["These are calculated by DFT in VASP, in HSE06, a dielectric-dependent PBE0, r²SCAN and PBEsol, all at HSE06's static structure, with no spin–orbit coupling. Even in the hybrids, a small isotropic part can be off by tens of per cent or more for that reason, as each record's tests on radicals show. Each cell has one k-point. For the same spin density a coupling goes as 1/S. Against measured couplings, HSE06's median error in size was 7% for nuclei other than transition-metal guests' own, which passed our check, and 39% for those, which missed it: d³ and d⁵ ions were too small, and the d⁷ and d⁸ ions of Co, Ni and Cu too large."], "members": [{"member": "S_O(+3) in Hf₀.₅Zr₀.₅O₂ in hafnia's polar orthorhombic form, with Hf and Zr in alternate (001) planes", "note": "on site 2 of O's 4 kinds (2 Hf and 1 Zr at a mean 2.11 Å in the crystal); a small coupling of Zr is rough; never the lowest charge", "HSE06": 0.444, "DD-PBE0": 0.441, "r²SCAN": 0.431, "PBEsol": 0.415}, {"member": "S_O(+3) in bixbyite In₂O₃", "note": "never the lowest charge", "HSE06": 0.451, "DD-PBE0": 0.45, "r²SCAN": 0.391, "PBEsol": 0.357}, {"member": "S_O(+3) in crystalline InGaZnO₄, with Ga and Zn ordered in rows", "note": "on site 4 of O's 4 kinds (3 In and 1 Zn at a mean 2.12 Å in the crystal); never the lowest charge", "HSE06": 0.485, "DD-PBE0": 0.485, "r²SCAN": 0.465, "PBEsol": 0.442}, {"member": "S_O(+3) in monoclinic HfO₂", "note": "on site 2 of O's 2 kinds (3 Hf at a mean 2.08 Å in the crystal); never the lowest charge", "HSE06": 0.498, "DD-PBE0": 0.494, "r²SCAN": 0.479, "PBEsol": 0.447}, {"member": "S_O(+3) in monoclinic ZrO₂", "note": "on site 2 of O's 2 kinds (3 Zr at a mean 2.09 Å in the crystal); a small coupling of Zr is rough; never the lowest charge", "HSE06": 0.541, "DD-PBE0": 0.531, "r²SCAN": 0.509, "PBEsol": 0.47}, {"member": "S_O(+3) in rock-salt MgO", "note": "never the lowest charge", "HSE06": 0.382, "DD-PBE0": 0.39, "r²SCAN": 0.342, "PBEsol": 0.319}, {"member": "S_O(+3) in β-Ga₂O₃", "note": "on site 1 of O's 3 kinds (3 Ga at a mean 1.91 Å in the crystal); never the lowest charge", "HSE06": 0.591, "DD-PBE0": 0.597, "r²SCAN": 0.55, "PBEsol": 0.504}], "agreement": {"margin": 0.02, "all methods": {"on_each_member's_sign": {"agree": 7, "disagree": 0}, "on_each_pair's_order": {"agree": 19, "disagree": 0, "too_close_to_tell": 2}}, "DD-PBE0 against HSE06": {"on_each_member's_sign": {"agree": 7, "disagree": 0}, "on_each_pair's_order": {"agree": 19, "disagree": 0, "too_close_to_tell": 2}, "mean_difference": -0.000571, "mean_absolute_difference_as_percent_of_the_mean_size": 0.9, "mean_absolute_difference_in_changes_between_members_as_percent_of_their_mean_size": 8.9}, "r²SCAN against HSE06": {"on_each_member's_sign": {"agree": 7, "disagree": 0}, "on_each_pair's_order": {"agree": 19, "disagree": 0, "too_close_to_tell": 2}, "mean_difference": -0.0321, "mean_absolute_difference_as_percent_of_the_mean_size": 6.6, "mean_absolute_difference_in_changes_between_members_as_percent_of_their_mean_size": 23.6}, "PBEsol against HSE06": {"on_each_member's_sign": {"agree": 7, "disagree": 0}, "on_each_pair's_order": {"agree": 19, "disagree": 0, "too_close_to_tell": 2}, "mean_difference": -0.0626, "mean_absolute_difference_as_percent_of_the_mean_size": 12.9, "mean_absolute_difference_in_changes_between_members_as_percent_of_their_mean_size": 34.9}}}]}